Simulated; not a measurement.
{"material": "I-42d ZnSnP₂(110) on P-4m2 HgCdTe₂(100) [zincblende (110)]", "family": "junctions of semiconductors and insulators", "design": {"substrate": "HgCdTe2", "film": "ZnSnP2", "fit": 1}, "method": "One abrupt interface between two stoichiometric slabs in vacuum, at 0 K, with the film strained to the substrate. Indices are on the axes of each space group's standard setting. Each crystal was relaxed beforehand in r²SCAN+rVV10 in VASP. The learned potential PET-MAD ranked its faces and endings, and with D3 chose the arrangement, and but for magnetic metals and some other magnets set the film's thinning and inner displacements and each slab's far face, which DFT holds as they are. r²SCAN+rVV10 in our DFT code (PAW, 480 eV, dipole correction) relaxed up to 6 Å on each side of the interface, and the same atoms of each slab alone, for up to three pairs of endings. The values are those of the pair with the highest work of separation less the cost of its two cuts, which is the potential's less what the bare slabs gain in DFT. A further search with PET-MAD and D3 then tried the film's other turns and mirror images, with the endings that had ranked first. The best placing of each was relaxed in the same way. They're ranked against single points of the first search's leading pair on that build, whose relaxed bare substrate they use where they share it. Another orientation is ranked by its joined cell's energy, as far as that holds with and without the change in the bare film's. A lead of under 0.05 J/m² counts as a tie, or under 0.2 where a cell has rearranged. Band edges are those of the unstrained bulk crystals in HSE06, plus any spin–orbit shift, lined up by the atoms' potentials in each slab's middle, and followed to the interface along any field there. The spin–orbit shifts of HgCdTe₂ are HSE06's own, on that build. They're how far the whole zone's edges move, against the mean potential, when the coupling is turned on. The spin–orbit shifts of ZnSnP₂ are from r²SCAN in VASP.", "check_against_measurements": {"summary": "The valence offsets were compared with published measurements on 103 pairs, whatever face was measured, and the conduction offsets on 40, many of them derived from measured gaps. They were 0.91 and 0.93 eV off (root mean square). Half of the valence offsets were within 0.38 eV, but 19 missed by over 1 eV, and the worst by 3.9 eV. Sorted afterwards, those with a face that is said to be made neutral by a partly filled plane, or with a warning of a field, did no better than predicting no change, and those with a gap of over 6 eV were about 1.2 eV off. The work and the dipole are unchecked. About a fifth of the library was added after this comparison: most of its magnets, ordered alloys and semimetals, every crystal of over 24 atoms, and those with Pr, Nd or a noble gas.", "properties": {"valence offset": {"bar": "missed, with a mean error in a change of 0.92 eV, against a bar of 0.35 and 1.76 for predicting no change", "least_change_taken_as_resolved": "0.95 eV"}, "conduction offset": {"bar": "missed, with a mean error in a change of 0.70 eV, against a bar of 0.35 and 1.42 for predicting no change", "least_change_taken_as_resolved": "0.95 eV"}}}, "known_limit": "Our DFT code often warns that a k-mesh, which is shifted off Γ, lacks the crystal's symmetry. For 107 bulk crystals with that warning, the HSE06 gaps were within 0.1 eV of VASP's. Its effect on the slabs is untested.", "warnings": ["Under this face, HgCdTe₂'s ordered cell has planes with unlike shares of Hg and Cd, where a random alloy's are alike. So its bare levels and the values belong to this ordering and ending, and needn't be the alloy's.", "HgCdTe₂ is a small ordered cell, which stands for a crystal whose mixed atoms are usually disordered. Its gap and band edges may differ from a random one's by a few tenths of an eV.", "Nothing tests how far the two crystals would react in time, or whether this interface could be grown. Other faces, endings or oxygen contents can give very different values."], "caution": "Some of these results are doubtful; see the notes after them.", "substrate": {"formula": "HgCdTe2", "space_group": "P-4m2", "lattice_lengths_A": [4.609, 4.609, 6.555], "face": "(100)", "cells_in_the_ending": 1, "outer_planes_before_relaxing": "HgTe, CdTe at 2.3 Å", "on_the_relaxed_bare_face": "each element's outermost atom lies at a depth of 0.0 Å for Te, 0.8 Å for Hg and 2.4 Å for Cd", "hse06_gap_eV": 0.38, "r2scan_rvv10_gap_without_spin_orbit_coupling_eV": 0.29, "spin_orbit_coupling_included": true, "bare_ionisation_energy_eV": 5.16, "bare_electron_affinity_eV": 4.78}, "film": {"formula": "ZnSnP2", "space_group": "I-42d", "lattice_lengths_A": [5.631, 5.631, 11.285], "face": "(110)", "cells_in_the_ending": 1, "outer_planes_before_relaxing": "ZnSnP₂, ZnSnP₂ at 2.1 Å", "on_the_relaxed_bare_face": "each element's outermost atom lies at a depth of 0.0 Å for P, 0.6 Å for Sn and 0.7 Å for Zn", "note": "The lattice lengths are the unstrained crystal's, and the bare levels the strained film's.", "hse06_gap_eV": 1.72, "r2scan_rvv10_gap_without_spin_orbit_coupling_eV": 1.3, "spin_orbit_coupling_included": true, "bare_ionisation_energy_eV": 5.62, "bare_electron_affinity_eV": 3.9}, "fit": "2 cells of ZnSnP₂(110) on 3 of HgCdTe₂(100), in 90.6 Å² and 156 atoms; the film is strained by +0.8% and +0.1% in the plane and −0.1% along its normal", "values": {"valence_offset_eV": -0.08, "conduction_offset_eV": 1.25, "work_of_separation_J_per_m2": 0.66, "shortest_distance_across_A": 2.48, "interface_dipole_eV": 0.36, "alignment": "between types I and II, as the two valence edges are nearly level"}, "standard_errors": {"work_of_separation_J_per_m2": 0.07, "valence_offset_eV": 0.04, "conduction_offset_eV": 0.04, "interface_dipole_eV": 0.03, "shortest_distance_across_A": 0.03}, "definitions": {"valence_offset_eV": "The film's valence edge less the substrate's.", "conduction_offset_eV": "The film's conduction edge less the substrate's.", "work_of_separation_J_per_m2": "The energy to part the interface into two relaxed slabs, with the film still strained.", "shortest_distance_across_A": "The shortest distance between an atom of the substrate and one of the film.", "interface_dipole_eV": "How far joining raises the film's levels against the substrate's, from where a common vacuum level puts them.", "standard_errors": "Rough allowances for tied endings, a field in a slab, charge in r²SCAN's bands or a semimetal's gap on the k-mesh. They aren't statistical, and leave out the method's own error."}, "search": ["the learned potential PET-MAD, with D3's dispersion, relaxed 32 placings of 2 pairs of endings in its first search and 32 more in its further one, and has a work of separation of 0.69 J/m² for the reported placing", "HgCdTe₂ ends, before relaxing and in one cell of its face, in HgTe, CdTe at 2.3 Å", "ZnSnP₂ ends, before relaxing and in one cell of its face, in ZnSnP₂, ZnSnP₂ at 2.1 Å", "HgCdTe₂'s indices are on its ordered cell's axes, and its (100) is the (110) face of its parent zincblende"], "other_endings": ["in the same functional, on the earlier build, with the film mirrored or reversed, which ranks 0.09 J/m² behind: valence offset −0.06 eV, conduction offset +1.27 eV, dipole +0.38 eV and work of separation 0.57 J/m², with P–Hg nearest across (its joined cell's furthest atom, of Te, moved 1.79 Å; less sure, for a rearranged joined cell)", "in the same functional, on the earlier build, with HgCdTe₂ ending in CdTe, HgTe at 2.3 Å and the film mirrored or reversed, which ranks 0.05 J/m² behind the reported endings in that orientation: valence offset −0.16 eV, conduction offset +1.18 eV, dipole +0.41 eV and work of separation 0.52 J/m², with a bare ionisation energy of 5.05 eV for HgCdTe₂ and P–Cd nearest across (its joined cell's furthest atom, of Sn, moved 0.77 Å)"], "bonding": "shortest distance across 2.48 Å (P–Te, the film's atom first); contacts within 1.17 times their covalent radii and 0.7 Å of both atoms' shortest: P–Te 2.2 per nm² at 2.48–2.54 Å, P–Hg 2.2 per nm² at 2.51–2.61 Å, Sn–Hg 2.2 per nm² at 2.63–2.73 Å, Zn–Te 2.2 per nm² at 2.67–2.84 Å", "structure": {"cell_A": [[4.609, 6.555, 0.0], [-9.218, 6.555, 0.0], [0.0, 0.0, 60.48]], "symbols": "Cd Te Hg Te Cd Te Hg Te Cd Te Hg Te Cd Te Hg Te Cd Te Hg Te Cd Te Hg Te Cd Te Hg Te Cd Te Hg Te Cd Te Hg Te Cd Te Hg Te Cd Te Hg Te Cd Te Hg Te Cd Te Hg Te Cd Te Hg Te Cd Te Hg Te P Zn Sn P P Zn Sn P P Zn Sn P P Zn Sn P P Zn Sn P P Zn Sn P P Zn Sn P P Zn Sn P P Zn Sn P P Zn Sn P P Zn Sn P P Zn Sn P P Zn Sn P P Zn Sn P P Zn Sn P P Zn Sn P P Zn Sn P P Zn Sn P P Zn Sn P P Zn Sn P P Zn Sn P P Zn Sn P P Zn Sn P P Zn Sn P", "substrate_atoms": 60, "positions_from_the_learned_potential_A": [[-2.3, 9.4, 8.42], [-4.61, 8.07, 7.6], [-4.61, 6.68, 10.02], [-6.91, 4.98, 10.19], [-2.3, 9.83, 12.44], [-4.61, 8.2, 12.44], [-4.61, 6.56, 14.75], [-2.3, 11.46, 14.75], [-2.3, 9.83, 17.05], [-4.61, 8.2, 17.05], [-4.61, 6.56, 19.36], [-2.3, 11.46, 19.36], [-2.3, 9.83, 21.66], [-4.61, 8.2, 21.66], [-4.61, 6.56, 23.96], [-2.3, 11.46, 23.96], [-2.42, 9.9, 26.39], [-4.65, 8.14, 26.37], [-4.26, 7.59, 29.07], [-1.97, 11.01, 29.14], [-6.91, 9.4, 8.42], [0.0, 1.51, 7.6], [0.0, 0.12, 10.02], [2.31, 4.98, 10.19], [2.3, 3.28, 12.44], [-0.0, 1.65, 12.44], [0.0, 0.0, 14.75], [2.3, 4.91, 14.75], [2.3, 3.28, 17.05], [-0.0, 1.65, 17.05], [0.0, 0.0, 19.36], [2.3, 4.91, 19.36], [2.3, 3.28, 21.66], [-0.0, 1.65, 21.66], [0.0, 0.0, 23.96], [2.3, 4.91, 23.96], [-6.89, 9.85, 26.24], [-0.12, 2.01, 25.86], [-0.06, 1.03, 28.36], [2.85, 5.03, 28.33], [-2.3, 2.85, 8.42], [0.0, 8.07, 7.6], [0.0, 6.68, 10.02], [-2.3, 4.98, 10.19], [-2.3, 3.28, 12.44], [0.0, 8.2, 12.44], [0.0, 6.56, 14.75], [-2.3, 4.91, 14.75], [-2.3, 3.28, 17.05], [0.0, 8.2, 17.05], [0.0, 6.56, 19.36], [-2.3, 4.91, 19.36], [-2.3, 3.28, 21.66], [0.0, 8.2, 21.66], [0.0, 6.56, 23.96], [-2.3, 4.91, 23.96], [-2.6, 3.52, 26.39], [-0.09, 8.24, 26.32], [0.66, 6.68, 28.57], [-1.11, 4.25, 28.7], [-5.13, 4.72, 52.82], [1.98, 7.02, 52.23], [-2.69, 10.18, 52.27], [-0.56, 1.3, 52.88], [-6.48, 7.94, 50.75], [0.45, 0.68, 50.79], [-6.38, 10.46, 50.68], [-4.06, 11.4, 50.58], [-0.6, 1.52, 48.79], [-2.94, 10.47, 48.66], [1.65, 7.19, 48.67], [-5.3, 4.66, 48.59], [-4.16, 11.23, 46.78], [-6.41, 10.47, 46.69], [-8.71, 7.19, 46.69], [-6.36, 8.09, 46.61], [-5.21, 4.81, 44.79], [1.65, 7.19, 44.71], [-2.95, 10.47, 44.71], [-0.7, 1.39, 44.62], [-6.46, 7.95, 42.8], [-8.72, 7.19, 42.72], [-6.41, 10.47, 42.72], [-4.06, 11.37, 42.63], [-0.6, 1.54, 40.81], [-2.96, 10.47, 40.73], [1.66, 7.19, 40.73], [-5.31, 4.67, 40.64], [-4.16, 11.23, 38.83], [-6.41, 10.47, 38.74], [-8.71, 7.19, 38.74], [-6.36, 8.09, 38.66], [-5.21, 4.81, 36.84], [1.65, 7.19, 36.75], [-2.95, 10.47, 36.75], [-0.7, 1.39, 36.67], [-6.54, 7.98, 34.9], [0.44, 0.66, 34.74], [2.74, 3.94, 34.71], [-4.12, 11.39, 34.7], [-0.63, 1.53, 32.79], [-2.89, 10.44, 32.95], [1.6, 7.18, 32.67], [-5.32, 4.71, 32.83], [-3.76, 11.23, 30.94], [-6.07, 10.52, 30.74], [-8.5, 7.18, 30.84], [-6.17, 8.15, 30.79], [1.78, 4.72, 52.82], [-4.93, 7.02, 52.23], [-0.39, 3.63, 52.27], [-2.87, 7.85, 52.88], [0.43, 7.94, 50.75], [-1.85, 7.23, 50.79], [-4.08, 3.9, 50.68], [-1.75, 4.85, 50.58], [-2.9, 8.08, 48.79], [-0.64, 3.91, 48.66], [-5.26, 7.19, 48.67], [1.62, 4.66, 48.59], [-1.86, 4.67, 46.78], [-4.11, 3.92, 46.69], [-1.8, 7.19, 46.69], [0.55, 8.09, 46.61], [1.7, 4.81, 44.79], [-5.26, 7.19, 44.71], [-0.65, 3.92, 44.71], [-3.01, 7.95, 44.62], [0.45, 7.95, 42.8], [-1.8, 7.19, 42.72], [-4.1, 3.92, 42.72], [-1.75, 4.81, 42.63], [-2.9, 8.09, 40.81], [-0.65, 3.92, 40.73], [-5.26, 7.19, 40.73], [1.6, 4.67, 40.64], [-1.86, 4.67, 38.83], [-4.11, 3.92, 38.74], [-1.8, 7.19, 38.74], [0.55, 8.09, 38.66], [1.7, 4.81, 36.84], [-5.26, 7.19, 36.75], [-0.65, 3.92, 36.75], [-3.01, 7.95, 36.67], [0.5, 7.94, 34.83], [-1.74, 7.17, 34.82], [-4.03, 3.91, 34.8], [-1.68, 4.8, 34.65], [-2.9, 8.09, 33.02], [-0.68, 3.9, 32.64], [-5.24, 7.24, 32.91], [1.64, 4.66, 32.52], [-2.19, 4.65, 30.9], [-4.42, 3.82, 30.84], [-2.17, 7.2, 30.8], [0.25, 8.01, 30.67]], "relaxed_positions_A": [[-2.3, 9.4, 8.42], [-4.61, 8.07, 7.6], [-4.61, 6.68, 10.02], [-6.91, 4.98, 10.19], [-2.3, 9.83, 12.44], [-4.61, 8.2, 12.44], [-4.61, 6.56, 14.75], [-2.3, 11.46, 14.75], [-2.3, 9.83, 17.05], [-4.61, 8.2, 17.05], [-4.61, 6.56, 19.36], [-2.3, 11.46, 19.36], [-2.3, 9.83, 21.66], [-4.61, 8.2, 21.66], [-4.61, 6.56, 23.96], [-2.3, 11.46, 23.96], [-2.47, 9.89, 26.42], [-4.66, 8.11, 26.37], [-4.25, 7.58, 29.11], [-1.97, 11.03, 29.11], [-6.91, 9.4, 8.42], [0.0, 1.51, 7.6], [0.0, 0.12, 10.02], [2.31, 4.98, 10.19], [2.3, 3.28, 12.44], [0.0, 1.65, 12.44], [0.0, 0.0, 14.75], [2.3, 4.91, 14.75], [2.3, 3.28, 17.05], [0.0, 1.65, 17.05], [0.0, 0.0, 19.36], [2.3, 4.91, 19.36], [2.3, 3.28, 21.66], [0.0, 1.65, 21.66], [0.0, 0.0, 23.96], [2.3, 4.91, 23.96], [-6.9, 9.8, 26.23], [-0.15, 2.0, 25.84], [-0.05, 1.0, 28.35], [2.85, 5.01, 28.29], [-2.3, 2.85, 8.42], [0.0, 8.07, 7.6], [0.0, 6.68, 10.02], [-2.3, 4.98, 10.19], [-2.3, 3.28, 12.44], [0.0, 8.2, 12.44], [0.0, 6.56, 14.75], [-2.3, 4.91, 14.75], [-2.3, 3.28, 17.05], [0.0, 8.2, 17.05], [0.0, 6.56, 19.36], [-2.3, 4.91, 19.36], [-2.3, 3.28, 21.66], [0.0, 8.2, 21.66], [0.0, 6.56, 23.96], [-2.3, 4.91, 23.96], [-2.62, 3.52, 26.42], [-0.11, 8.25, 26.29], [0.72, 6.73, 28.56], [-1.1, 4.26, 28.69], [-5.13, 4.72, 52.82], [1.99, 7.03, 52.23], [-2.69, 10.18, 52.26], [-0.56, 1.3, 52.88], [-6.48, 7.94, 50.74], [0.46, 0.68, 50.79], [-6.37, 10.46, 50.68], [-4.05, 11.41, 50.58], [-0.59, 1.52, 48.78], [-2.94, 10.47, 48.66], [1.66, 7.19, 48.67], [-5.29, 4.67, 48.59], [-4.15, 11.23, 46.78], [-6.41, 10.47, 46.69], [-8.71, 7.2, 46.69], [-6.36, 8.1, 46.6], [-5.2, 4.82, 44.79], [1.66, 7.2, 44.7], [-2.95, 10.48, 44.7], [-0.7, 1.4, 44.62], [-6.46, 7.95, 42.8], [-8.71, 7.2, 42.71], [-6.4, 10.48, 42.71], [-4.05, 11.37, 42.63], [-0.6, 1.54, 40.81], [-2.95, 10.47, 40.72], [1.66, 7.2, 40.73], [-5.31, 4.68, 40.64], [-4.15, 11.23, 38.82], [-6.41, 10.47, 38.74], [-8.71, 7.2, 38.74], [-6.36, 8.1, 38.65], [-5.2, 4.82, 36.83], [1.66, 7.2, 36.75], [-2.95, 10.48, 36.75], [-0.7, 1.4, 36.66], [-6.53, 7.97, 34.89], [0.44, 0.66, 34.73], [2.75, 3.94, 34.71], [-4.11, 11.4, 34.7], [-0.62, 1.54, 32.78], [-2.9, 10.45, 32.94], [1.61, 7.18, 32.66], [-5.32, 4.72, 32.82], [-3.75, 11.21, 30.91], [-6.08, 10.53, 30.73], [-8.5, 7.18, 30.83], [-6.18, 8.17, 30.77], [1.79, 4.72, 52.82], [-4.93, 7.03, 52.23], [-0.38, 3.63, 52.26], [-2.86, 7.85, 52.88], [0.44, 7.94, 50.74], [-1.85, 7.24, 50.79], [-4.07, 3.91, 50.68], [-1.75, 4.85, 50.58], [-2.89, 8.08, 48.78], [-0.63, 3.92, 48.66], [-5.26, 7.19, 48.67], [1.62, 4.67, 48.59], [-1.85, 4.68, 46.78], [-4.1, 3.92, 46.69], [-1.79, 7.2, 46.69], [0.56, 8.1, 46.6], [1.71, 4.82, 44.79], [-5.25, 7.2, 44.7], [-0.64, 3.92, 44.7], [-3.0, 7.95, 44.62], [0.45, 7.95, 42.8], [-1.8, 7.2, 42.71], [-4.1, 3.92, 42.71], [-1.75, 4.82, 42.63], [-2.9, 8.09, 40.81], [-0.65, 3.92, 40.72], [-5.25, 7.2, 40.73], [1.61, 4.68, 40.64], [-1.85, 4.68, 38.82], [-4.1, 3.92, 38.74], [-1.79, 7.2, 38.74], [0.56, 8.1, 38.65], [1.71, 4.82, 36.83], [-5.25, 7.2, 36.75], [-0.64, 3.92, 36.75], [-3.0, 7.95, 36.66], [0.5, 7.94, 34.81], [-1.74, 7.16, 34.82], [-4.03, 3.91, 34.79], [-1.68, 4.8, 34.63], [-2.88, 8.1, 33.02], [-0.67, 3.9, 32.62], [-5.22, 7.25, 32.9], [1.64, 4.66, 32.51], [-2.18, 4.65, 30.89], [-4.42, 3.83, 30.84], [-2.15, 7.19, 30.8], [0.26, 8.03, 30.65]], "largest_force_eV_per_A": 0.029}, "notes_on_the_results": {"warnings": ["The joined cell has rearranged, moving an atom of Te in HgCdTe₂ by 1.4 Å, and another search could end elsewhere.", "The crystals have begun to react or mix, and the values include that. These atoms have lost at least half of their shortest bonds to their own crystal, and are bonded to the other: 1 Hg of HgCdTe₂ (from Te to P) and 1 Te of HgCdTe₂ (from Hg to P).", "Another arrangement ties with the reported one, so its values could have come first.", "The comparison with measurements was made on an earlier build than this pair's runs, and wasn't repeated on theirs.", "The comparison with measurements had no search of the whole zone, and took every spin–orbit shift from r²SCAN, so it doesn't test how the edges of HgCdTe₂ are found here."]}, "run_times": ["structure search with the learned potential PET-MAD and D3 (156 atoms): 394 s on 16 vCPUs (AMD EPYC).", "r²SCAN+rVV10 potentials and edges of a bulk crystal in our DFT code, 2 runs (4 to 8 atoms): 4 to 7 s each on 16 vCPUs (AMD EPYC).", "HSE06 band edges of a bulk crystal in our DFT code, 2 runs (4 to 8 atoms): 8 to 9 s each on 16 vCPUs (AMD EPYC).", "r²SCAN+rVV10 relaxation of a slab in our DFT code, 5 runs (60 to 156 atoms): 57 to 328 s each on 16 vCPUs (AMD EPYC, Intel Xeon).", "r²SCAN+rVV10 single point of a slab in our DFT code, 5 runs (60 to 156 atoms): 56 to 280 s each on 16 vCPUs (AMD EPYC).", "structure search with the learned potential PET-MAD and D3 (156 atoms): 253 s on 16 vCPUs (Intel Xeon).", "r²SCAN+rVV10 single point of a slab in our DFT code, 2 runs (156 atoms): 132 to 149 s each on 16 vCPUs (Intel Xeon).", "r²SCAN+rVV10 single point of a slab in our DFT code, 3 runs (60 to 96 atoms): 49 to 137 s each on 8 vCPUs (AMD EPYC, Intel Xeon).", "potentials and band edges of a bulk crystal in our DFT code, in r²SCAN+rVV10, 2 runs (4 to 8 atoms): 4 to 9 s each on 16 vCPUs (AMD EPYC, Intel Xeon).", "r²SCAN+rVV10 relaxation of a slab in our DFT code, 2 runs (96 to 156 atoms): 38 to 111 s each on 16 vCPUs (AMD EPYC, Intel Xeon).", "HSE06 band edges of HgCdTe₂, at listed points and over the zone, in our DFT code (4 atoms): 13 s on 16 vCPUs (AMD EPYC).", "HSE06 band edges of HgCdTe₂ over the zone, without and with spin–orbit coupling, each started from r²SCAN, in our DFT code (4 atoms): 36 s on 16 vCPUs (Intel Xeon).", "HSE06 band edges of ZnSnP₂, at listed points and over the zone, in our DFT code (8 atoms): 12 s on 16 vCPUs (AMD EPYC)."]}